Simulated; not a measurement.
{"series": "Reactions of TiH2Cl2 in the gas: exchange at Ti–Cl", "what_changes": "the other molecule", "about": "These values are gathered from the members' own records, and the series may have further members that aren't given here. A pair of members is compared in the methods that have both. The methods disagree on it if two put it in opposite orders, each by more than any stated margin, and it's otherwise too close to tell if one is within that margin. Signs are counted likewise. A percentage is null where the mean size is within the margin. Agreement between methods doesn't show that they're right.", "quantities": [{"quantity": "the reaction's enthalpy at 298 K, in kJ/mol", "methods_and_checks": ["Single points in def2-TZVPD in PySCF, on ωB97X-D3(BJ) structures (or in a few cases ωB97X-V's) that the learned potential OrbMol-v2 proposed, with harmonic thermal terms. Each is one reaction of free molecules in the gas, which was listed by rule, and the pair may react faster in another way. Against measurements on small molecules, ωB97M-V missed three of our five marks. Its reaction enthalpies are off by 7 kJ/mol on average (8%) in 27 cases with no transition metal, which passed, and by 20 (24%) in 14 with one, which missed. Its 16 rates of abstraction are off threefold on average, which passed. Its 12 other rates are off twentyfold, and their changes between like cases by 106%, which missed. The worst are its only two of transition metals: Ti(NMe2)4 with NH3 is ten million times too slow, for no known reason, and Fe(CO)4 with H2, which changes spin, 20,000 times too fast. Its 20 activation energies are off by 7 kJ/mol (42%), which missed. In that order CCSD(T), which lacks that Ti case, is off by 6%, 16%, elevenfold, eightfold and 21%. Four more cases have no calculated rate. Nearly all the rates are of silanes and germanes, and none is of Mo, W, Ru, Rh or Ir, nor of an exchange between centres, a silylation, an addition to an oxo or a transfer of O."], "members": [{"member": "TiH2Cl2 + AlH3 → TiH3Cl + AlH2Cl", "note": "Its own record has doubts.", "ωB97M-V": 38.9, "PW6B95-D3(BJ)": 46.1, "PBE0-D3(BJ)": 46.9, "r²SCAN-D4": 50.8}, {"member": "TiH2Cl2 + BH3 → TiH3Cl + BH2Cl", "note": "Its own record has doubts.", "ωB97M-V": 103.1, "PW6B95-D3(BJ)": 107.8, "PBE0-D3(BJ)": 107.1, "r²SCAN-D4": 114.9}, {"member": "TiH2Cl2 + H2 → TiH3Cl + HCl", "ωB97M-V": 189.7, "PW6B95-D3(BJ)": 199.4, "PBE0-D3(BJ)": 196.4, "r²SCAN-D4": 209.9}, {"member": "TiH2Cl2 + SiH4 → TiH3Cl + SiH3Cl", "note": "Its own record has doubts.", "ωB97M-V": 115.2, "PW6B95-D3(BJ)": 123.4, "PBE0-D3(BJ)": 123.2, "r²SCAN-D4": 130.9}], "agreement": {"margin": 4.0, "all methods": {"on_each_member's_sign": {"agree": 4, "disagree": 0}, "on_each_pair's_order": {"agree": 6, "disagree": 0}}, "PW6B95-D3(BJ) against ωB97M-V": {"on_each_member's_sign": {"agree": 4, "disagree": 0}, "on_each_pair's_order": {"agree": 6, "disagree": 0}, "mean_difference": 7.45, "mean_absolute_difference_as_percent_of_the_mean_size": 6.7, "mean_absolute_difference_in_changes_between_members_as_percent_of_their_mean_size": 3.4}, "PBE0-D3(BJ) against ωB97M-V": {"on_each_member's_sign": {"agree": 4, "disagree": 0}, "on_each_pair's_order": {"agree": 6, "disagree": 0}, "mean_difference": 6.68, "mean_absolute_difference_as_percent_of_the_mean_size": 6.0, "mean_absolute_difference_in_changes_between_members_as_percent_of_their_mean_size": 2.9}, "r²SCAN-D4 against ωB97M-V": {"on_each_member's_sign": {"agree": 4, "disagree": 0}, "on_each_pair's_order": {"agree": 6, "disagree": 0}, "mean_difference": 14.9, "mean_absolute_difference_as_percent_of_the_mean_size": 13.3, "mean_absolute_difference_in_changes_between_members_as_percent_of_their_mean_size": 6.2}}}]}